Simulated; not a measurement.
{"material": "P4₂/mnm Ti₂N(110) on P-3m1 GeSb₄Te₇(0001)", "family": "metals on semiconductors and insulators", "design": {"substrate": "GeSb4Te7", "film": "Ti2N", "fit": 1}, "method": "Our DFT code. r²SCAN+rVV10 with PAW at 480 eV and a dipole correction, on two stoichiometric slabs that meet at one interface, in vacuum. A metal's slab is about 12 Å thick, and another's about 18 to 22 Å, or less in the densest crystals. The learned potential PET-MAD, with D3, thins the strained film, relaxes each slab's far face, and searches the placings of a few stored endings. It moves a magnetic metal, and some other magnets, only as a whole, and those thin as a usual metal does. For up to three pairs of endings, DFT then relaxes up to 6 Å on each side of the interface, with the rest of the film rigid, and the same atoms of each slab alone. The values are those of the pair with the highest work of separation less the cost of its two cuts, which is the potential's less what the bare slabs gain in DFT. Band edges are the unstrained bulk crystals' in HSE06, plus spin–orbit shifts from r²SCAN in VASP where an element is as heavy as Cu (in a magnet, only with Se, Br, Te or I). They are lined up by the atoms' potentials in each slab's middle, and followed to the interface along any field there. Where a metal's carriers enter r²SCAN's own bands, they are read just behind the relaxed atoms. The crystals were relaxed once beforehand in VASP's r²SCAN+rVV10, and PET-MAD ranked their faces.", "check_against_measurements": {"summary": "The barriers were compared with published measurements on 249 pairs, whatever face was measured and with a pair's two barriers related by its measured gap, and were 0.45 eV off for electrons and 0.53 for holes (root mean square), with the largest misses on wide gaps. Their differences between two substrates under one metal beat predicting none, though for electrons only narrowly without the gaps of over 5 eV, but those between two metals on one substrate didn't: they were 0.44 eV off against 0.38, though 70% of those measured at 0.2 eV or more had the right sign. The works were compared with those of 62 pairs, mostly from liquid drops on ceramics or glass and then raised by 28% (the median by which the solid metals' calculated surface energies exceed their liquids' measured surface tensions), and were 0.76 J/m² too high on average, most of all on nitrides, SiC and diamond, and their differences were worse than predicting none (1.04 against 0.54 J/m²). The dipole is unchecked. Where two metals' barriers were calculated to differ by 0.65 eV or more, the measured difference was typically a third of that, so a ranking of metals is the calculation's, and may not hold in real contacts. The 25 electron barriers that were calculated at 0.6 eV or less, with 1.5 eV or more for holes, were 0.5 eV too low on average. About a fifth of the library was added after this comparison: most of its magnets, ordered alloys and semimetals, every crystal of over 24 atoms, and those with Pr, Nd or a noble gas. Eleven electron barriers with those metals, seven of them Cr's, were then 0.77 eV off, or 0.43 without Cr on BN, which was 2.2 eV too low. Three more were stopped unfinished.", "properties": {"electron barrier": {"bar": "missed, with an error in a change of substrate of 0.63 eV, against a bar of 0.40 and 1.31 for predicting no change", "least_change_taken_as_resolved": "0.65 eV"}, "hole barrier": {"bar": "missed, with an error in a change of substrate of 0.80 eV, against a bar of 0.40 and 1.71 for predicting no change", "least_change_taken_as_resolved": "0.8 eV"}}, "failed": {"a barrier's change between two metals on one substrate": "an error of 0.44 eV, against a bar of 0.40 and 0.38 for predicting no change", "work of separation": "an error in a change of 1.04 J/m², against a bar of 0.45 and 0.54 for predicting no change"}}, "known_limit": "Against measurements of liquid metals on crystals with a gap, this method's works of separation did worse than predicting no change. They are those of ideal, clean faces, and can be many times the measured ones, above all on diamond, SiC and nitrides.", "no_result": "The band edges of bulk GeSb₄Te₇ couldn't be calculated, so no DFT was run on the interface. The electrons did not reach self-consistency.", "run_times": ["r²SCAN+rVV10 potentials and edges of a bulk crystal in our DFT code (12 atoms): 17 s on 16 vCPUs (AMD EPYC).", "HSE06 band edges of a bulk crystal in our DFT code (12 atoms): 36 s on 16 vCPUs (AMD EPYC).", "a step, with no result: 393 s on 16 vCPUs (AMD EPYC).", "structure search with the learned potential PET-MAD and D3 (240 atoms): 1,002 s on 16 vCPUs (AMD EPYC)."]}